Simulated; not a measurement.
{"formula": "CeFe2H6", "space_group": "P6/mmm", "property": "plasma frequency and Fermi velocity", "method": {"name": "r²SCAN", "program": "The DFT code and BoltzTraP2 26.3.1", "known_error": "In our tests on 28 metals, its plasma frequencies missed the measured ones by 13% in the median and were mostly too high, most of all in the magnets Fe and FeSn, at 1.7 and 2.6 times the measured."}, "notes": ["BoltzTraP2 interpolated the bands from 1045 irreducible k-points. The sums over the Fermi surface are at 300 K, without spin–orbit coupling, averaged over magnetic domains. The plasma frequency is Drude's, unscreened. All electrons are taken to have one mean free path λ, which isn't calculated. Correlations that make electrons heavier are left out.", "These are the figures of the magnetic order that is given, and can change much with that order.", "Where Ce's 4f states lie at the Fermi level, their correlation can make the real velocity and plasma frequency far lower.", "The remaining notes are on the crystal's structure and ground state.", "r²SCAN leaves the 4f electron of trivalent Ce at the Fermi level, which can make an insulator a metal. A partly filled 4f shell has several states in r²SCAN, and a calculation can end in one that is up to 0.1 eV per atom above the lowest.", "r²SCAN can give a metal moments that are too large, or that the real one lacks, and can choose the wrong order."], "caution": "Some of these results are doubtful; see the notes after them.", "structure": {"cell": {"a": 4.423, "c": 4.545}, "sites": [["Ce", "1a", 0, 0, 0], ["Fe", "2d", "1/3", "2/3", 0.5], ["H", "6i", 0.5, 0, 0.2538]], "relaxed_in": "r²SCAN", "starting_structure": "a guess, made by putting other elements into another crystal's structure, and relaxing or resizing it with learned potentials"}, "values": {"plasma_frequency_eV": 1.19, "rms_fermi_velocity_1e5_m_per_s": 2.13, "resistivity_times_mean_free_path_1e-16_ohm_m2": 82.3, "lowest_plasma_frequency_eV": 0.34, "highest_plasma_frequency_eV": 1.43, "resistivity_times_mean_free_path_along_best_axis_1e-16_ohm_m2": 58.2, "resistivity_times_mean_free_path_along_worst_axis_1e-16_ohm_m2": 480}, "ground_state": {"method": "r²SCAN", "program": "dft", "energy_above_hull_meV_per_atom": 0, "magnetic_order": "antiferromagnetic", "kind_of_order_is_decided_in_this_method": false}, "notes_on_the_results": {"notes": ["The plasma frequency is 1.43 eV in the ab plane and 0.34 along c, with a root mean square of 1.19. On their own k-mesh, these sums have 0.10 states per eV and atom at the Fermi level.", "The resistivity times λ is 58.2 × 10⁻¹⁶ Ω m² in the ab plane and 480 along c, with a harmonic mean of 82.3.", "In this method it has few carriers, whose number rests on a slight overlap of the bands, so these figures are only rough.", "The remaining notes are on the crystal's structure and ground state.", "The magnetic order is undecided, since the lowest states are too close to rank with confidence.", "The search for the ground state has two passes, and its times and messages cover both. That descent is used where it ends clearly lower. The competing phases had no such descent, so a magnetic one may have a lower state too, which would raise the crystal against it.", "The filling of the orbitals can lower the symmetry, and so split sites and k-points that would be equivalent. The space group, polarity and names of k-points here are those of the structure with any slight distortion averaged out. To within 0.01 Å, the relaxed atoms themselves have the space group Cmmm."]}, "run_times": {"this_property": ["r²SCAN single point with band energies, 6 runs (18 atoms, 726 k-points, spin-polarised): from 2.9 min (bands at 320 k-points) to 3.8 min (bands at 523 k-points) on 16 vCPUs (Intel Xeon), summing to 21 min.", "r²SCAN search for the lowest filling of the orbitals with band energies, 6 runs (18 atoms, 726 k-points, spin-polarised): from 3.1 min (bands at 138 k-points) to 12 min (bands at 320 k-points) on 16 vCPUs (Intel Xeon), summing to 43 min.", "BoltzTraP2, band interpolation and Boltzmann transport, 3 runs (18 atoms, 14 bands): from 7 s (138 irreducible k-points) to 19 s (1,045 irreducible k-points) on 4 vCPUs (AMD EPYC), summing to 35 s.", "Together these used 17 vCPU-hours."]}}